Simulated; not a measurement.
{"material": "R-3m Sr₃P₂O₈(0001) on P3₂21 SiO₂(10-10)", "family": "junctions of semiconductors and insulators", "design": {"substrate": "SiO2", "film": "Sr3P2O8", "fit": 1}, "method": "One abrupt interface between two stoichiometric slabs in vacuum, at 0 K, with the film strained to the substrate. Indices are on the axes of each space group's standard setting. Each crystal was relaxed beforehand in r²SCAN+rVV10 in VASP. The learned potential PET-MAD ranked its faces and endings, and with D3 chose the arrangement, and but for magnetic metals and some other magnets set the film's thinning and inner displacements and each slab's far face, which DFT holds as they are. r²SCAN+rVV10 in our DFT code (PAW, 480 eV, dipole correction) relaxed up to 6 Å on each side of the interface, and the same atoms of each slab alone, for up to three pairs of endings. The values are those of the pair with the highest work of separation less the cost of its two cuts, which is the potential's less what the bare slabs gain in DFT. That pair's bare substrate is then looked up in a table, made once beforehand, of the slabs that this library's calculations relaxed for the same cut of that face. The lowest in the same cell and on the same k-mesh is taken, unless one on another mesh, or in a smaller cell that tiles this one, is clearly lower. Any with more paired anions is passed over. The table's slab is run as it stands, in this cell and on this k-mesh, and here it's 1.45 J/m² lower than the search's own. So the work of separation, the substrate's bare levels and the dipole are that slab's. The bare film is the search's own, and may not be its lowest. The field that carries the joined cell's band edges to the interface is still fitted with the search's own slab. Band edges are those of the unstrained bulk crystals in HSE06, plus any spin–orbit shift, lined up by the atoms' potentials in each slab's middle, and followed to the interface along any field there. The spin–orbit shifts of Sr₃P₂O₈ are from r²SCAN in VASP.", "check_against_measurements": {"summary": "The valence offsets were compared with published measurements on 103 pairs, whatever face was measured, and the conduction offsets on 40, many of them derived from measured gaps. They were 0.91 and 0.93 eV off (root mean square). Half of the valence offsets were within 0.38 eV, but 19 missed by over 1 eV, and the worst by 3.9 eV. Sorted afterwards, those with a face that is said to be made neutral by a partly filled plane, or with a warning of a field, did no better than predicting no change, and those with a gap of over 6 eV were about 1.2 eV off. The work and the dipole are unchecked. About a fifth of the library was added after this comparison: most of its magnets, ordered alloys and semimetals, every crystal of over 24 atoms, and those with Pr, Nd or a noble gas.", "properties": {"valence offset": {"bar": "missed, with a mean error in a change of 0.92 eV, against a bar of 0.35 and 1.76 for predicting no change", "least_change_taken_as_resolved": "0.95 eV"}, "conduction offset": {"bar": "missed, with a mean error in a change of 0.70 eV, against a bar of 0.35 and 1.42 for predicting no change", "least_change_taken_as_resolved": "0.95 eV"}}}, "known_limit": "Our DFT code often warns that a k-mesh, which is shifted off Γ, lacks the crystal's symmetry. For 107 bulk crystals with that warning, the HSE06 gaps were within 0.1 eV of VASP's. Its effect on the slabs is untested.", "warnings": ["Nothing tests how far the two crystals would react in time, or whether this interface could be grown. Other faces, endings or oxygen contents can give very different values."], "caution": "Some of these results are doubtful; see the notes after them.", "substrate": {"formula": "SiO2", "space_group": "P3_221", "lattice_lengths_A": [4.874, 4.874, 5.383], "face": "(10-10)", "cells_in_the_ending": 1, "outer_planes_before_relaxing": "O, Si at 0.6 Å, O at 1.1 Å, O at 1.7 Å", "on_the_relaxed_bare_face": "each element's outermost atom lies at a depth of 0.0 Å for O and 0.8 Å for Si", "hse06_gap_eV": 7.86, "r2scan_rvv10_gap_without_spin_orbit_coupling_eV": 6.59, "spin_orbit_coupling_included": false, "bare_ionisation_energy_eV": 9.51, "bare_electron_affinity_eV": 1.65}, "film": {"formula": "Sr3P2O8", "space_group": "R-3m", "lattice_lengths_A": [5.363, 5.363, 19.742], "face": "(0001)", "cells_in_the_ending": 1, "outer_planes_before_relaxing": "Sr, O₃ at 0.5 Å, P at 1.1 Å, SrO₂ at 2.5 Å", "on_the_relaxed_bare_face": "each element's outermost atom lies at a depth of 0.0 Å for Sr, 0.2 Å for O and 0.9 Å for P", "note": "The lattice lengths are the unstrained crystal's, and the bare levels the strained film's.", "hse06_gap_eV": 7.53, "r2scan_rvv10_gap_without_spin_orbit_coupling_eV": 6.48, "spin_orbit_coupling_included": true, "bare_ionisation_energy_eV": 5.47, "bare_electron_affinity_eV": -2.07}, "fit": "2 cells of Sr₃P₂O₈(0001) on 2 of SiO₂(10-10), with [1-210] along [0001], in 52.5 Å² and 168 atoms; the film is strained by +4.9% and +0.4% in the plane and −1.1% along its normal", "values": {"valence_offset_eV": 0.43, "conduction_offset_eV": 0.1, "work_of_separation_J_per_m2": 0.62, "shortest_distance_across_A": 1.71, "interface_dipole_eV": -3.62, "alignment": "between types I and II, as the two conduction edges are nearly level"}, "standard_errors": {}, "definitions": {"valence_offset_eV": "The film's valence edge less the substrate's.", "conduction_offset_eV": "The film's conduction edge less the substrate's.", "work_of_separation_J_per_m2": "The energy to part the interface into two relaxed slabs, with the film still strained.", "shortest_distance_across_A": "The shortest distance between an atom of the substrate and one of the film.", "interface_dipole_eV": "How far joining raises the film's levels against the substrate's, from where a common vacuum level puts them."}, "search": ["the learned potential PET-MAD, with D3's dispersion, relaxed 32 placings of 2 pairs of endings, and has a work of separation of 1.99 J/m² for this one, against its own bare slabs", "SiO₂ ends, before relaxing and in one cell of its face, in O, Si at 0.6 Å, O at 1.1 Å, O at 1.7 Å", "Sr₃P₂O₈ ends, before relaxing and in one cell of its face, in Sr, O₃ at 0.5 Å, P at 1.1 Å, SrO₂ at 2.5 Å"], "other_endings": ["with SiO₂ ending in O, SiO at 0.7 Å, SiO at 1.2 Å, O at 1.9 Å, the search's own cells rank 0.39 J/m² behind in the same DFT, and that pair was taken no further"], "bonding": "shortest distance across 1.71 Å (O–Si, the film's atom first); contacts within 1.17 times their covalent radii and 0.7 Å of both atoms' shortest: O–Si 3.8 per nm² at 1.71 Å, Sr–O 9.5 per nm² at 2.24–3.02 Å", "structure": {"cell_A": [[0.0, 5.383, 0.0], [-9.748, 0.0, 0.0], [0.0, 0.0, 53.76]], "symbols": "O O Si Si O O O Si O O O Si Si O O O Si O O O Si Si O O O Si O O O Si Si O O O Si O O O Si Si O O O Si O O O Si Si O O O Si O O O Si Si O O O Si O O O Si Si O O O Si O O O Si Si O O O Si O O O Si Si O O O Si O Sr O O O P O Sr O P O O O Sr Sr O O O P O Sr O P O O O Sr Sr O O O P O Sr O P O O O Sr Sr O O O P O Sr O P O O O Sr Sr O O O P O Sr O P O O O Sr Sr O O O P O Sr O P O O O Sr", "substrate_atoms": 90, "positions_from_the_learned_potential_A": [[-3.89, 3.95, 7.38], [-2.12, 0.76, 7.62], [-1.04, 1.58, 8.39], [-3.41, 5.16, 8.17], [-9.34, 1.03, 8.48], [-1.32, 2.8, 9.33], [-2.9, 4.86, 9.73], [-2.24, 3.59, 10.43], [-3.25, 2.47, 11.0], [-1.3, 4.16, 11.62], [-0.34, 1.18, 12.14], [-3.75, 1.8, 12.38], [-1.31, 0.0, 12.68], [-2.78, 0.6, 12.91], [-3.77, 2.98, 13.48], [-0.76, 4.78, 14.08], [-4.7, 3.59, 14.64], [-0.76, 2.4, 15.21], [-3.77, 4.19, 15.81], [-2.78, 1.19, 16.38], [-1.31, 1.79, 16.61], [-3.74, 0.0, 16.91], [-0.35, 0.6, 17.13], [-1.33, 2.98, 17.7], [-3.2, 4.78, 18.3], [-2.26, 3.59, 18.87], [-3.2, 2.4, 19.43], [-1.33, 4.19, 20.03], [-0.35, 1.19, 20.6], [-3.74, 1.79, 20.83], [-1.31, 0.0, 21.13], [-2.78, 0.6, 21.35], [-3.77, 2.98, 21.92], [-0.75, 4.78, 22.51], [-4.69, 3.61, 23.07], [-0.73, 2.49, 23.81], [-3.73, 4.17, 24.23], [-2.73, 1.09, 24.77], [-1.31, 1.76, 25.12], [-3.77, 5.37, 25.31], [-0.33, 0.57, 25.61], [-1.57, 2.77, 26.38], [-3.42, 4.63, 26.73], [-2.93, 3.13, 27.21], [-3.95, 1.98, 27.22], [-8.76, 3.95, 7.38], [-7.0, 0.76, 7.62], [-5.91, 1.58, 8.39], [-8.28, 5.16, 8.17], [-4.47, 1.03, 8.48], [-6.19, 2.8, 9.33], [-7.78, 4.86, 9.73], [-7.11, 3.59, 10.43], [-8.12, 2.47, 11.0], [-6.18, 4.16, 11.62], [-5.22, 1.18, 12.14], [-8.62, 1.8, 12.38], [-6.18, 0.0, 12.68], [-7.66, 0.6, 12.91], [-8.64, 2.98, 13.48], [-5.64, 4.78, 14.08], [-9.57, 3.59, 14.64], [-5.64, 2.4, 15.21], [-8.64, 4.19, 15.81], [-7.66, 1.19, 16.38], [-6.18, 1.79, 16.61], [-8.62, 0.0, 16.91], [-5.22, 0.6, 17.13], [-6.2, 2.98, 17.7], [-8.07, 4.78, 18.3], [-7.14, 3.59, 18.87], [-8.07, 2.4, 19.43], [-6.2, 4.19, 20.03], [-5.22, 1.19, 20.6], [-8.62, 1.79, 20.83], [-6.18, 0.0, 21.13], [-7.66, 0.6, 21.35], [-8.64, 2.98, 21.92], [-5.62, 4.8, 22.52], [-9.54, 3.62, 23.12], [-5.61, 2.43, 23.65], [-8.58, 4.27, 24.24], [-7.67, 1.28, 24.62], [-6.19, 1.82, 25.0], [-8.55, 0.12, 25.29], [-5.29, 0.54, 25.45], [-6.25, 2.95, 26.18], [-7.8, 5.03, 26.66], [-7.52, 3.47, 27.06], [-8.74, 2.54, 26.88], [-8.34, 4.9, 46.38], [-6.14, 3.59, 45.96], [-5.86, 1.09, 46.11], [-8.17, 2.11, 45.96], [-6.7, 2.23, 45.48], [-8.41, 4.84, 44.11], [-5.12, 5.01, 44.11], [-6.63, 2.12, 43.95], [-8.36, 4.91, 42.58], [-4.23, 0.97, 42.03], [-4.2, 3.5, 42.1], [-6.88, 4.9, 42.11], [-6.73, 2.22, 41.55], [-5.05, 4.91, 40.04], [-7.6, 0.8, 39.5], [-7.58, 3.65, 39.5], [-4.92, 2.23, 39.46], [-3.44, 2.22, 38.97], [-5.12, 4.92, 37.64], [-6.71, 2.22, 37.54], [-3.4, 2.22, 37.44], [-5.09, 4.91, 36.11], [-5.81, 3.65, 35.58], [-5.82, 0.8, 35.59], [-3.61, 4.91, 35.62], [-3.48, 2.22, 35.05], [-6.68, 2.22, 33.53], [-4.24, 0.73, 33.04], [-4.46, 3.6, 32.89], [-6.54, 5.04, 33.01], [-5.09, 4.95, 32.44], [-7.19, 2.83, 31.11], [-8.23, 5.06, 31.05], [-5.14, 5.13, 30.93], [-6.66, 2.48, 29.72], [-7.35, 1.21, 29.21], [-7.04, 3.67, 28.69], [-5.16, 2.38, 29.67], [-5.04, 0.22, 28.42], [-3.46, 2.21, 46.38], [-1.27, 0.9, 45.96], [-0.99, 3.78, 46.11], [-3.3, 4.8, 45.96], [-1.83, 4.92, 45.48], [-3.54, 2.15, 44.11], [-0.24, 2.31, 44.11], [-1.76, 4.81, 43.95], [-3.49, 2.22, 42.58], [-9.1, 3.66, 42.03], [-9.08, 0.81, 42.1], [-2.01, 2.21, 42.11], [-1.86, 4.92, 41.55], [-0.18, 2.22, 40.04], [-2.72, 3.49, 39.5], [-2.71, 0.96, 39.5], [-0.05, 4.92, 39.46], [-8.32, 4.91, 38.97], [-0.25, 2.22, 37.64], [-1.83, 4.91, 37.54], [-8.28, 4.91, 37.44], [-0.21, 2.22, 36.11], [-0.93, 0.96, 35.58], [-0.95, 3.49, 35.59], [-8.48, 2.21, 35.62], [-8.36, 4.92, 35.05], [-1.81, 4.91, 33.53], [-9.34, 3.53, 32.9], [-9.12, 1.01, 33.08], [-1.67, 2.11, 33.09], [-0.23, 2.18, 32.5], [-2.08, 4.36, 31.12], [-3.26, 2.1, 31.09], [-0.34, 1.93, 31.0], [-1.77, 4.65, 29.66], [-2.4, 3.42, 28.81], [-2.47, 0.54, 29.21], [-0.28, 4.65, 29.34], [-0.23, 1.7, 28.54]], "relaxed_positions_A": [[-3.89, 3.95, 7.38], [-2.12, 0.76, 7.62], [-1.04, 1.58, 8.39], [-3.41, 5.16, 8.17], [-9.34, 1.03, 8.48], [-1.32, 2.8, 9.33], [-2.9, 4.86, 9.73], [-2.24, 3.59, 10.43], [-3.25, 2.47, 11.0], [-1.3, 4.16, 11.62], [-0.34, 1.18, 12.14], [-3.75, 1.8, 12.38], [-1.31, 0.0, 12.68], [-2.78, 0.6, 12.91], [-3.77, 2.98, 13.48], [-0.76, 4.78, 14.08], [-4.7, 3.59, 14.64], [-0.76, 2.4, 15.21], [-3.77, 4.19, 15.81], [-2.78, 1.19, 16.38], [-1.31, 1.79, 16.61], [-3.74, 0.0, 16.91], [-0.35, 0.6, 17.13], [-1.33, 2.98, 17.7], [-3.2, 4.78, 18.3], [-2.26, 3.59, 18.87], [-3.2, 2.4, 19.43], [-1.33, 4.19, 20.03], [-0.35, 1.19, 20.6], [-3.74, 1.79, 20.83], [-1.31, 0.0, 21.13], [-2.78, 0.6, 21.35], [-3.77, 2.98, 21.92], [-0.75, 4.78, 22.52], [-4.69, 3.61, 23.07], [-0.74, 2.49, 23.81], [-3.73, 4.17, 24.23], [-2.74, 1.09, 24.76], [-1.32, 1.76, 25.12], [-3.78, 5.37, 25.31], [-0.34, 0.56, 25.6], [-1.57, 2.77, 26.38], [-3.41, 4.63, 26.73], [-2.93, 3.13, 27.21], [-3.95, 1.98, 27.21], [-8.76, 3.95, 7.38], [-7.0, 0.76, 7.62], [-5.91, 1.58, 8.39], [-8.28, 5.16, 8.17], [-4.47, 1.03, 8.48], [-6.19, 2.8, 9.33], [-7.78, 4.86, 9.73], [-7.11, 3.59, 10.43], [-8.12, 2.47, 11.0], [-6.18, 4.16, 11.62], [-5.22, 1.18, 12.14], [-8.62, 1.8, 12.38], [-6.18, 0.0, 12.68], [-7.66, 0.6, 12.91], [-8.64, 2.98, 13.48], [-5.64, 4.78, 14.08], [-9.57, 3.59, 14.64], [-5.64, 2.4, 15.21], [-8.64, 4.19, 15.81], [-7.66, 1.19, 16.38], [-6.18, 1.79, 16.61], [-8.62, 0.0, 16.91], [-5.22, 0.6, 17.13], [-6.2, 2.98, 17.7], [-8.07, 4.78, 18.3], [-7.14, 3.59, 18.87], [-8.07, 2.4, 19.43], [-6.2, 4.19, 20.03], [-5.22, 1.19, 20.6], [-8.62, 1.79, 20.83], [-6.18, 0.0, 21.13], [-7.66, 0.6, 21.35], [-8.64, 2.98, 21.92], [-5.62, 4.8, 22.52], [-9.54, 3.62, 23.12], [-5.61, 2.43, 23.64], [-8.58, 4.27, 24.24], [-7.67, 1.28, 24.61], [-6.2, 1.82, 25.0], [-8.55, 0.12, 25.29], [-5.3, 0.54, 25.45], [-6.26, 2.95, 26.18], [-7.82, 5.03, 26.66], [-7.53, 3.47, 27.06], [-8.74, 2.53, 26.87], [-8.33, 4.9, 46.38], [-6.14, 3.59, 45.96], [-5.86, 1.09, 46.11], [-8.17, 2.11, 45.96], [-6.7, 2.23, 45.49], [-8.4, 4.84, 44.11], [-5.11, 5.01, 44.11], [-6.62, 2.12, 43.95], [-8.36, 4.91, 42.58], [-4.22, 0.97, 42.04], [-4.2, 3.5, 42.11], [-6.88, 4.9, 42.12], [-6.73, 2.22, 41.55], [-5.05, 4.91, 40.04], [-7.59, 0.8, 39.5], [-7.58, 3.65, 39.5], [-4.92, 2.23, 39.46], [-3.44, 2.22, 38.98], [-5.12, 4.92, 37.64], [-6.7, 2.22, 37.55], [-3.4, 2.22, 37.45], [-5.08, 4.91, 36.11], [-5.8, 3.65, 35.58], [-5.82, 0.8, 35.59], [-3.6, 4.91, 35.62], [-3.48, 2.22, 35.05], [-6.67, 2.22, 33.54], [-4.24, 0.73, 33.04], [-4.47, 3.59, 32.87], [-6.54, 5.04, 33.02], [-5.09, 4.95, 32.44], [-7.18, 2.83, 31.1], [-8.22, 5.07, 31.06], [-5.15, 5.14, 30.93], [-6.66, 2.48, 29.72], [-7.35, 1.21, 29.2], [-7.05, 3.67, 28.69], [-5.16, 2.39, 29.66], [-5.03, 0.22, 28.44], [-3.46, 2.21, 46.38], [-1.26, 0.9, 45.96], [-0.98, 3.78, 46.11], [-3.3, 4.8, 45.96], [-1.82, 4.92, 45.49], [-3.53, 2.15, 44.11], [-0.24, 2.31, 44.11], [-1.75, 4.81, 43.95], [-3.48, 2.22, 42.58], [-9.09, 3.66, 42.04], [-9.07, 0.81, 42.11], [-2.0, 2.21, 42.12], [-1.85, 4.91, 41.55], [-0.18, 2.22, 40.04], [-2.72, 3.49, 39.5], [-2.71, 0.96, 39.5], [-0.04, 4.92, 39.46], [-8.31, 4.91, 38.98], [-0.25, 2.22, 37.64], [-1.83, 4.91, 37.55], [-8.27, 4.91, 37.45], [-0.21, 2.22, 36.11], [-0.93, 0.96, 35.58], [-0.94, 3.49, 35.59], [-8.48, 2.21, 35.62], [-8.35, 4.91, 35.05], [-1.8, 4.91, 33.54], [-9.34, 3.53, 32.88], [-9.12, 1.01, 33.07], [-1.67, 2.11, 33.09], [-0.23, 2.18, 32.5], [-2.09, 4.36, 31.12], [-3.25, 2.08, 31.09], [-0.34, 1.93, 30.99], [-1.77, 4.64, 29.66], [-2.4, 3.42, 28.81], [-2.46, 0.53, 29.2], [-0.28, 4.64, 29.34], [-0.22, 1.7, 28.55]], "largest_force_eV_per_A": 0.067}, "notes_on_the_results": {"warnings": ["The joined cell has rearranged, moving an atom of O in SiO₂ by 1.2 Å, and another search could end elsewhere.", "Alone, the slab of SiO₂ has rearranged, moving an atom of Si by 1.8 Å. Its bare levels are that slab's, and the work is measured against it.", "The method joins the film to the table's slab again only where under 0.5 J/m² of work is left, so this joined cell is the search's own, and may not be the lowest. A lower one would have a higher work, and could have another line-up and dipole.", "The comparison with measurements had each search's own bare slabs and joined cell, so it doesn't test a work that is found this way."]}, "run_times": ["structure search with the learned potential PET-MAD and D3 (168 atoms): 636 s on 16 vCPUs (AMD EPYC).", "r²SCAN+rVV10 potentials and edges of a bulk crystal in our DFT code, 2 runs (9 to 13 atoms): 6 to 8 s each on 16 vCPUs (AMD EPYC).", "HSE06 band edges of a bulk crystal in our DFT code, 2 runs (9 to 13 atoms): 11 to 16 s each on 16 vCPUs (AMD EPYC).", "r²SCAN+rVV10 relaxation of a slab in our DFT code, 5 runs (78 to 168 atoms): 58 to 329 s each on 16 vCPUs (AMD EPYC, Intel Xeon).", "r²SCAN+rVV10 single point of a slab in our DFT code, 5 runs (78 to 168 atoms): 20 to 146 s each on 16 vCPUs (AMD EPYC, Intel Xeon).", "r²SCAN+rVV10 single point of the table's slab in our DFT code (90 atoms): 37 s on 16 vCPUs (AMD EPYC).", "HSE06 band edges of SiO₂, at listed points and over the zone, in our DFT code (9 atoms): 8 s on 16 vCPUs (AMD EPYC).", "HSE06 band edges of Sr₃P₂O₈, at listed points and over the zone, in our DFT code (13 atoms): 11 s on 16 vCPUs (AMD EPYC)."]}